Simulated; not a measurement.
{"title": "Diffusion of Sn through TaSi₂, as an interstitial", "series": ["Guests in TaSi₂, between the sites", "Sn in silicides, between the sites"], "method": "Plane-wave PAW DFT in our DFT code, in a neutral periodic cell of the ideal crystal, of fixed size, at 0 K, with no zero-point energy or spin–orbit coupling. The learned potential PET-OMat-S 1.0 proposed starting structures, and gives none of the values. r²SCAN relaxed them with quicker settings: a 2×2×2 k-mesh, a smearing of 0.2 eV, coarser grids, larger cores for a host's late metals, and plane waves that fade out around 390 eV. r²SCAN's energies are single points at those structures, on a 5×5×5 mesh (interpolated from a coarser one) with that cutoff at 390 eV and a search for lower electronic and magnetic states, and are extrapolated from a smearing of 0.1 eV to none. PBEsol, RPBE and optB86b-vdW gave single points on the coarse mesh, with spin only where r²SCAN has moments and with those structures stretched to each one's own lattice, and take r²SCAN's correction for the mesh. Tantalum has 13 valence electrons.", "search": "Since a low form had been set aside, a wider search let a displaced atom go about 6.2 Å from the guest, in place of 4.7. That one isn't kept. In the one that is, the potential found 19 forms and tried 90 paths between them. Over all the searches, r²SCAN made 78 relaxations, screened the saddles that could matter by single points, and made 56 climbing-image elastic bands, from bent starts. No saddle's vibrations were calculated. The search lets the guest push out a host atom that stays near, but adds no other defect to the ideal crystal. This is diffusion through the perfect lattice, while in a real film grain boundaries are often much faster.", "definitions": "The migration barrier is the highest saddle of the lowest path found on which the guest can travel without end, over the defect's lowest form. The highest saddle over the guest's own element is the solution energy plus the barrier. The guest comes from white (β) Sn. A relaxation volume is by how much the defect would swell the crystal at a fixed shape (which the bulk modulus also assumes), and directions are on the conventional cell's three axes.", "known_errors": "Interstitials' barriers in compounds haven't been checked against measurements. In tests, a final mesh 1.6 times as dense moved 9 barriers by 0.01 eV on average (0.4% of their size, and 0.03 eV at most), and 21 vacancies' formation energies by 0.03 eV on average (1.4% of their size, and 0.13 eV at most). Cells of twice the size moved 14 barriers by 0.09 eV on average (3.0% of their size, and 0.39 eV at most), and 12 vacancies' formation energies by 0.07 eV on average (2.3% of their size, and 0.29 eV at most). VASP in our DFT code's place moved 7 barriers by 0.01 eV on average (0.3% of their size, and 0.02 eV at most), and 4 vacancies' formation energies by 0.01 eV on average (0.3% of their size, and 0.02 eV at most). The search can miss a lower path or form. Of 53 routes that a test searched again, twice as hard and with other potentials, 4 ended with a saddle or a resting form over 0.1 eV lower, and 2 with one that much higher, by up to 23% of the barrier. ", "host": {"name": "TaSi₂", "structure": "CrSi₂ type", "space_group": "P6_222 (180)", "r²SCAN lattice constants, Å": [4.777, 4.777, 6.556], "r²SCAN bulk modulus, GPa": 196, "supercell": "162 sites, at least 13.11 Å from their images", "formation energy, eV per atom": {"r²SCAN": -0.46, "PBEsol": -0.58, "RPBE": -0.44, "optB86b-vdW": -0.45}, "r²SCAN mean Bader charges, e": {"Ta": 0.94, "Si": -0.47}, "r²SCAN chemical potentials, in eV from the pure elements'": {"Ta-rich": {"Ta": 0.0, "Si": -0.69}, "Si-rich": {"Ta": -1.38, "Si": 0.0}}}, "values": {"migration barrier, eV": {"r²SCAN": 2.37, "PBEsol": 2.26, "RPBE": 2.19, "optB86b-vdW": 2.22}, "solution energy, eV": {"r²SCAN": 5.63, "PBEsol": 5.58, "RPBE": 5.54, "optB86b-vdW": 5.46}, "highest saddle over the guest's own element, eV": {"r²SCAN": 8.0, "PBEsol": 7.84, "RPBE": 7.73, "optB86b-vdW": 7.68}, "directions": "That barrier is for travel along [0 0 1] or any equivalent.", "migration barrier in all three dimensions (an upper bound), eV": {"r²SCAN": 2.73, "PBEsol": 2.73, "RPBE": 2.6, "optB86b-vdW": 2.62}, "agreement": "r²SCAN, PBEsol, RPBE and optB86b-vdW put the migration barrier from 2.19 to 2.37 eV, a spread of 8% of r²SCAN's value."}, "rates": {"about": "Each is log₁₀ of a rate in s⁻¹, as ν exp(−E/kT) with that functional's energy. ν is 3.8 THz, the frequency in a sine-shaped well of the limiting hop's r²SCAN height, length and mass. That leaves out the entropy and the number of equivalent hops, which can add two or more decades, and an error of 0.1 eV is 0.75 decades at 400 °C.", "one interstitial's passages over the highest saddle": {"100 °C": {"r²SCAN": -19.4, "PBEsol": -18.0, "RPBE": -17.0, "optB86b-vdW": -17.4}, "400 °C": {"r²SCAN": -5.1, "PBEsol": -4.4, "RPBE": -3.8, "optB86b-vdW": -4.0}, "800 °C": {"r²SCAN": 1.5, "PBEsol": 2.0, "RPBE": 2.3, "optB86b-vdW": 2.2}}}, "the lowest form, in r²SCAN": {"form": "The guest is on a site of Si, 0.1 Å from its centre. Empty or shared site: Si (2.7 Å from the guest). An atom of Si (3.0 Å from the guest) lies off the sites, 2.24 Å from an atom of Si. An atom of Si (3.7 Å from the guest) lies off the sites, 2.22 Å from an atom of Si.", "guest's nearest atoms' distances, Å": {"Si": [2.66, 2.69, 2.79, 2.88, 2.97, 3.21, 3.21, 3.31, 3.35], "Ta": [2.71, 2.72, 2.83, 2.85, 2.87]}, "guest's moment, μB": 0.0, "relaxation volume, Å³": 27.0, "atoms around the guest (x y z from it, Å)": "Si 0.10 1.41 -2.26; Si 1.29 -0.67 2.27; Ta -1.18 0.69 2.34; Ta 0.09 -1.50 -2.26; Si 2.43 1.36 0.02; Ta 0.09 2.83 0.02; Ta 2.47 -1.42 0.03; Ta -2.44 -1.50 0.04; Si -0.04 -2.88 0.00; Si -2.23 1.91 0.38; Si 2.36 0.00 -2.16; Si 1.24 1.97 2.21; Si -1.16 -2.18 2.21; Si -2.21 -0.49 -2.47"}, "the highest saddle, in r²SCAN": {"on a hop in which": "an atom of Si moves 2.4 Å, an atom of Si moves 1.74 Å and the guest moves 1.72 Å", "guest's nearest atoms' distances, Å": {"Si": [2.42, 2.44, 2.46, 2.5], "Ta": [2.62, 2.63, 2.87, 3.04]}, "guest's Bader charge, e": -0.33, "guest's Bader volume, Å³": 17.6, "guest's moment, μB": 0.0, "relaxation volume, Å³": 29.9, "atoms around the guest (x y z from it, Å)": "Si 0.94 -1.45 1.70; Si -1.82 0.19 -1.62; Si 1.88 1.08 -1.16; Si 0.16 2.05 1.42; Ta 1.68 -1.74 -1.01; Ta -2.23 0.51 1.31; Ta -0.89 2.54 -0.99; Ta 2.74 0.41 1.27; Si -0.91 -3.03 -0.95; Si -2.05 -2.36 1.23; Si 1.46 -0.29 -3.16"}, "path": {"about": "Energies here are r²SCAN's with the quicker settings, over form A, which is the lowest with the final ones. These hops can be repeated without end, and each round advances the guest by 2.19 Å along [0 0 1] on average.", "forms": {"A": {"energy, eV": 0.0, "form": "The guest is on a site of Si, 0.1 Å from its centre. Empty or shared site: Si (2.7 Å from the guest). An atom of Si (3.0 Å from the guest) lies off the sites, 2.24 Å from an atom of Si. An atom of Si (3.7 Å from the guest) lies off the sites, 2.22 Å from an atom of Si."}, "B": {"energy, eV": 0.48, "form": "The guest is on a site of Si, 0.05 Å from its centre. Empty or shared site: Si (2.6 Å from the guest). An atom of Si (3.2 Å from the guest) lies off the sites, 2.22 Å from an atom of Si. An atom of Si (3.3 Å from the guest) lies off the sites, 2.22 Å from an atom of Si."}, "C": {"energy, eV": 0.6, "form": "The guest is on a site of Si, 0.04 Å from its centre. An atom of Si (4.3 Å from the guest) lies off the sites, 2.2 Å from an atom of Si."}, "D": {"energy, eV": 0.59, "form": "The guest is on a site of Si, 0.05 Å from its centre. An atom of Si (4.3 Å from the guest) lies off the sites, 2.21 Å from an atom of Si."}, "E": {"energy, eV": 2.28, "form": "The guest lies off the sites, 1.7 Å from the nearest. Empty or shared sites: Si (1.7 Å from the guest), Si (1.7 Å from the guest), Si (1.7 Å from the guest), Si (1.7 Å from the guest). An atom of Si (2.4 Å from the guest) lies off the sites, 2.36 Å from an atom of Si. An atom of Si (2.4 Å from the guest) lies off the sites, 2.36 Å from an atom of Si. An atom of Si (2.4 Å from the guest) lies off the sites, 2.37 Å from an atom of Si. An atom of Si (2.4 Å from the guest) lies off the sites, 2.37 Å from an atom of Si."}}, "hops": [{"from": "B", "to": "C", "in which": "an atom of Si moves 1.6 Å and an atom of Si moves 1.56 Å", "top, eV": 0.73}, {"from": "C", "to": "A", "in which": "an atom of Si moves 2.47 Å, an atom of Si moves 1.81 Å and an atom of Si moves 1.6 Å", "top, eV": 0.81}, {"from": "A", "to": "D", "in which": "an atom of Si moves 1.31 Å and an atom of Si moves 1.23 Å", "top, eV": 0.65}, {"from": "D", "to": "E", "in which": "an atom of Si moves 2.4 Å, an atom of Si moves 1.74 Å and the guest moves 1.72 Å", "top, eV": 2.37}, {"from": "E", "to": "D", "in which": "an atom of Si moves 2.4 Å, an atom of Si moves 1.74 Å and the guest moves 1.72 Å", "top, eV": 2.37}, {"from": "D", "to": "A", "in which": "an atom of Si moves 1.31 Å and an atom of Si moves 1.23 Å", "top, eV": 0.65}, {"from": "A", "to": "C", "in which": "an atom of Si moves 2.47 Å, an atom of Si moves 1.81 Å and an atom of Si moves 1.6 Å", "top, eV": 0.81}, {"from": "C", "to": "B", "in which": "an atom of Si moves 1.6 Å and an atom of Si moves 1.56 Å", "top, eV": 0.73}]}, "run_times": ["r²SCAN relaxation of the perfect supercell, in our DFT code (162 atoms): 145 s on 16 vCPUs (AMD EPYC).", "r²SCAN single points at the full cutoff, on the fine mesh with a search for lower electronic states, and on the coarse mesh, in our DFT code (162 atoms): 557 s on 32 vCPUs (AMD EPYC).", "single points in PBEsol, RPBE, optB86b-vdW, in our DFT code (162 atoms): 196 s on 8 vCPUs (AMD EPYC).", "relaxations of a reference crystal or molecule in each functional, in our DFT code, 8 runs (1 to 9 atoms): 5 to 49 s each on 8 vCPUs (AMD EPYC).", "a search for forms and paths with the learned potential PET-OMat-S 1.0, which only proposes structures, 2 runs (163 atoms): 1,479 to 2,130 s each on 8 vCPUs (AMD EPYC, Intel Xeon).", "a stretch of the search for the lowest path, which is many r²SCAN relaxations and elastic bands, in our DFT code, 15 runs (163 atoms): 1,454 to 8,573 s each on 16 vCPUs (AMD EPYC, Intel Xeon).", "a stretch of the search for the lowest path, which is many r²SCAN relaxations and elastic bands, in our DFT code (163 atoms): 305 s on one H100.", "r²SCAN single points at the full cutoff, on the fine mesh with a search for lower electronic states, and on the coarse mesh, in our DFT code, 3 runs (163 atoms): 32 to 36 s each on one H100.", "single points in PBEsol, RPBE, optB86b-vdW, in our DFT code (163 atoms): 22 s on one H100."]}